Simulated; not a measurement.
{"material": "P2₁/c Ba₂TiO₄(10-1) on Pca2₁ ZrO₂(110)", "family": "junctions of semiconductors and insulators", "design": {"substrate": "ZrO2 Pca2_1", "film": "Ba2TiO4", "fit": 1}, "method": "One abrupt interface between two stoichiometric slabs in vacuum, at 0 K, with the film strained to the substrate. Indices are on the axes of each space group's standard setting. Each crystal was relaxed beforehand in r²SCAN+rVV10 in VASP. The learned potential PET-MAD ranked its faces and endings, and with D3 chose the arrangement, and but for magnetic metals and some other magnets set the film's thinning and inner displacements and each slab's far face, which DFT holds as they are. r²SCAN+rVV10 in our DFT code (PAW, 480 eV, dipole correction) relaxed up to 6 Å on each side of the interface, and the same atoms of each slab alone, for up to three pairs of endings. The values are those of the pair with the highest work of separation less the cost of its two cuts, which is the potential's less what the bare slabs gain in DFT. Band edges are those of the unstrained bulk crystals in HSE06, plus any spin–orbit shift from r²SCAN in VASP, lined up by the atoms' potentials in each slab's middle, and followed to the interface along any field there.", "check_against_measurements": {"summary": "The valence offsets were compared with published measurements on 103 pairs, whatever face was measured, and the conduction offsets on 40, many of them derived from measured gaps. They were 0.91 and 0.93 eV off (root mean square). Half of the valence offsets were within 0.38 eV, but 19 missed by over 1 eV, and the worst by 3.9 eV. Sorted afterwards, those with a face that is said to be made neutral by a partly filled plane, or with a warning of a field, did no better than predicting no change, and those with a gap of over 6 eV were about 1.2 eV off. The work and the dipole are unchecked. About a fifth of the library was added after this comparison: most of its magnets, ordered alloys and semimetals, every crystal of over 24 atoms, and those with Pr, Nd or a noble gas.", "properties": {"valence offset": {"bar": "missed, with a mean error in a change of 0.92 eV, against a bar of 0.35 and 1.76 for predicting no change", "least_change_taken_as_resolved": "0.95 eV"}, "conduction offset": {"bar": "missed, with a mean error in a change of 0.70 eV, against a bar of 0.35 and 1.42 for predicting no change", "least_change_taken_as_resolved": "0.95 eV"}}}, "warnings": ["Only those faces of Ba₂TiO₄ that have small cells were tried, so it may have one of lower energy.", "Nothing tests how far the two crystals would react in time, or whether this interface could be grown. Other faces, endings or oxygen contents can give very different values."], "caution": "Some of these results are doubtful; see the notes after them.", "substrate": {"formula": "ZrO2", "space_group": "Pca2_1", "lattice_lengths_A": [5.272, 5.064, 5.085], "face": "(110)", "cells_in_the_ending": 1, "outer_planes_before_relaxing": "ZrO₃, Zr at 0.4 Å, O at 0.9 Å, O at 1.3 Å", "on_the_relaxed_bare_face": "each element's outermost atom lies at a depth of 0.0 Å for O and 0.4 Å for Zr", "hse06_gap_eV": 5.5, "r2scan_rvv10_gap_without_spin_orbit_coupling_eV": 4.39, "spin_orbit_coupling_included": true, "bare_ionisation_energy_eV": 6.95, "bare_electron_affinity_eV": 1.45}, "film": {"formula": "Ba2TiO4", "space_group": "P2_1/c", "lattice_lengths_A": [6.095, 7.654, 11.82], "face": "(10-1)", "cells_in_the_ending": 1, "outer_planes_before_relaxing": "O₂, O₂ at 1.2 Å, Ba₄Ti₂ at 1.5 Å, O₂ at 1.8 Å (the cut goes through a plane of O₄, and leaves it partly filled, with O₂)", "on_the_relaxed_bare_face": "each element's outermost atom lies at a depth of 0.0 Å for O, 0.6 Å for Ba and 1.3 Å for Ti", "note": "The lattice lengths are the unstrained crystal's, and the bare levels the strained film's.", "hse06_gap_eV": 5.76, "r2scan_rvv10_gap_without_spin_orbit_coupling_eV": 4.77, "spin_orbit_coupling_included": true, "bare_ionisation_energy_eV": 6.13, "bare_electron_affinity_eV": 0.36}, "fit": "1 cell of Ba₂TiO₄(10-1) on 2 of ZrO₂(110), with [010] along [1-10], in 74.3 Å² and 204 atoms; the film is strained by −3.1% and −4.5% in the plane and +3.7% along its normal", "values": {"valence_offset_eV": 0.21, "conduction_offset_eV": 0.47, "work_of_separation_J_per_m2": 1.86, "shortest_distance_across_A": 2.09, "interface_dipole_eV": -0.62, "alignment": "staggered (type II), with the lower conduction edge in ZrO₂ and the higher valence edge in Ba₂TiO₄"}, "standard_errors": {}, "definitions": {"valence_offset_eV": "The film's valence edge less the substrate's.", "conduction_offset_eV": "The film's conduction edge less the substrate's.", "work_of_separation_J_per_m2": "The energy to part the interface into two relaxed slabs, with the film still strained.", "shortest_distance_across_A": "The shortest distance between an atom of the substrate and one of the film.", "interface_dipole_eV": "How far joining raises the film's levels against the substrate's, from where a common vacuum level puts them."}, "search": ["the learned potential PET-MAD, with D3's dispersion, relaxed 64 placings of 2 pairs of endings, and has a work of separation of 1.91 J/m² for this one", "ZrO₂ ends, before relaxing and in one cell of its face, in ZrO₃, Zr at 0.4 Å, O at 0.9 Å, O at 1.3 Å", "Ba₂TiO₄ ends, before relaxing and in one cell of its face, in O₂, O₂ at 1.2 Å, Ba₄Ti₂ at 1.5 Å, O₂ at 1.8 Å (the cut goes through a plane of O₄, and leaves it partly filled, with O₂)"], "other_endings": ["in the same DFT with ZrO₂ ending in O, Zr₂O at 0.6 Å, O₂ at 0.9 Å, ZrO₃ at 2.4 Å, which ranks 0.18 J/m² behind: valence offset +0.13 eV, conduction offset +0.39 eV, dipole −0.80 eV and work of separation 1.83 J/m², with a bare ionisation energy of 7.06 eV for ZrO₂ and O–Zr nearest across (its joined cell's furthest atom, of O, moved 1.70 Å; less sure, for a rearranged joined cell and the start of a reaction or of mixing)"], "bonding": "shortest distance across 2.09 Å (O–Zr, the film's atom first); contacts within 1.17 times their covalent radii and 0.7 Å of both atoms' shortest: O–Zr 5.4 per nm² at 2.09–2.24 Å, Ti–O 1.3 per nm² at 2.11 Å, Ba–O 10.8 per nm² at 2.56–2.91 Å", "structure": {"cell_A": [[0.0, 7.31, 0.0], [-10.171, 0.0, 0.0], [0.0, 0.0, 50.4]], "symbols": "O O O Zr Zr O O Zr Zr O O O O O O Zr Zr O O Zr Zr O O O O O O Zr Zr O O Zr Zr O O O O O O Zr Zr O O Zr Zr O O O O O O Zr Zr O O Zr Zr O O O O O O Zr Zr O O Zr Zr O O O O O O Zr Zr O O Zr Zr O O O O O O Zr Zr O O Zr Zr O O O O O O Zr Zr O O Zr Zr O O O O O O Zr Zr O O Zr Zr O O O O O O O Ba Ba Ti Ti Ba Ba O O O O O O O O Ba Ba Ti Ti Ba Ba O O O O O O O O Ba Ba Ti Ti Ba Ba O O O O O O O O Ba Ba Ti Ti Ba Ba O O O O O O O O Ba Ba Ti Ti Ba Ba O O O O O O O O Ba Ba Ti Ti Ba Ba O O O O", "substrate_atoms": 120, "positions_from_the_learned_potential_A": [[-3.87, 3.36, 6.93], [-1.64, 0.46, 6.96], [-1.23, 3.26, 7.14], [-5.05, 4.95, 7.38], [-5.15, 1.58, 7.41], [-4.23, 6.87, 7.47], [-1.77, 5.37, 8.29], [-2.53, 3.38, 8.72], [-2.52, 7.21, 8.73], [-3.81, 1.69, 9.04], [-4.31, 4.56, 9.15], [-1.24, 1.62, 9.16], [-3.82, 6.86, 10.54], [-1.82, 3.97, 10.58], [-1.27, 6.76, 10.7], [-5.06, 1.26, 10.85], [-5.1, 5.09, 10.99], [-4.37, 3.1, 11.45], [-1.83, 1.59, 11.9], [-2.53, 6.93, 12.41], [-2.53, 3.4, 12.54], [-3.81, 5.25, 12.66], [-4.38, 0.7, 12.76], [-1.27, 5.11, 12.79], [-3.81, 3.08, 14.21], [-1.83, 0.18, 14.24], [-1.27, 2.94, 14.34], [-5.08, 4.8, 14.46], [-5.08, 1.26, 14.59], [-4.38, 6.6, 15.1], [-1.83, 5.1, 15.55], [-2.53, 3.13, 16.06], [-2.53, 6.9, 16.19], [-3.81, 1.45, 16.32], [-4.38, 4.2, 16.41], [-1.27, 1.31, 16.44], [-3.81, 6.58, 17.86], [-1.83, 3.69, 17.89], [-1.27, 6.45, 17.99], [-5.08, 0.99, 18.12], [-5.08, 4.77, 18.24], [-4.38, 2.8, 18.75], [-1.81, 1.27, 19.21], [-2.54, 6.63, 19.69], [-2.53, 3.06, 19.79], [-3.8, 4.95, 19.95], [-4.29, 0.46, 20.02], [-1.27, 4.75, 20.1], [-3.78, 2.78, 21.5], [-1.69, 6.92, 21.55], [-1.22, 2.6, 21.63], [-5.1, 4.48, 21.7], [-5.09, 1.05, 21.84], [-4.46, 6.38, 22.21], [-1.33, 4.7, 23.31], [-2.51, 2.73, 23.25], [-2.78, 6.42, 23.3], [-3.71, 1.07, 23.42], [-3.82, 4.38, 23.42], [-1.28, 0.89, 23.77], [-8.96, 3.36, 6.93], [-6.73, 0.46, 6.96], [-6.32, 3.26, 7.14], [-10.13, 4.95, 7.38], [-0.07, 1.58, 7.41], [-9.32, 6.87, 7.47], [-6.86, 5.37, 8.29], [-7.62, 3.38, 8.72], [-7.6, 7.21, 8.73], [-8.89, 1.69, 9.04], [-9.4, 4.56, 9.15], [-6.33, 1.62, 9.16], [-8.91, 6.86, 10.54], [-6.91, 3.97, 10.58], [-6.36, 6.76, 10.7], [-10.14, 1.26, 10.85], [-0.02, 5.09, 10.99], [-9.46, 3.1, 11.45], [-6.92, 1.59, 11.9], [-7.62, 6.93, 12.41], [-7.62, 3.4, 12.54], [-8.9, 5.25, 12.66], [-9.46, 0.7, 12.76], [-6.36, 5.11, 12.79], [-8.9, 3.08, 14.21], [-6.92, 0.18, 14.24], [-6.36, 2.94, 14.34], [-10.16, 4.8, 14.46], [-10.16, 1.26, 14.59], [-9.46, 6.6, 15.1], [-6.92, 5.1, 15.55], [-7.62, 3.13, 16.06], [-7.62, 6.9, 16.19], [-8.9, 1.45, 16.32], [-9.46, 4.2, 16.41], [-6.36, 1.31, 16.44], [-8.9, 6.58, 17.86], [-6.92, 3.69, 17.89], [-6.36, 6.45, 17.99], [-10.16, 0.99, 18.12], [-10.16, 4.77, 18.24], [-9.46, 2.8, 18.75], [-6.91, 1.32, 19.2], [-7.64, 6.67, 19.69], [-7.64, 3.12, 19.86], [-8.91, 4.98, 19.94], [-9.43, 0.46, 20.15], [-6.38, 4.85, 20.06], [-8.86, 2.99, 21.78], [-6.87, 7.21, 21.49], [-6.33, 2.7, 21.55], [-0.01, 4.56, 21.73], [-10.11, 0.89, 22.1], [-9.3, 6.21, 22.53], [-6.78, 4.82, 22.91], [-7.42, 2.87, 23.56], [-7.44, 6.72, 23.4], [-8.74, 1.11, 23.63], [-8.76, 3.68, 24.79], [-6.24, 1.1, 23.66], [-2.72, 0.76, 43.47], [-1.05, 4.42, 43.18], [-8.31, 4.08, 42.61], [-4.0, 5.46, 42.62], [-6.4, 5.51, 42.03], [-3.09, 3.15, 42.33], [-9.99, 3.67, 42.12], [-3.56, 7.16, 42.17], [-0.57, 6.95, 43.01], [-7.36, 1.82, 41.63], [-10.06, 1.84, 42.0], [-5.08, 0.7, 41.67], [-2.39, 7.27, 40.77], [-0.2, 4.22, 40.42], [-7.63, 6.83, 40.32], [-6.03, 3.6, 40.31], [-3.22, 3.18, 39.56], [-8.4, 1.98, 39.19], [-0.94, 1.83, 39.25], [-8.29, 4.44, 38.87], [-4.8, 3.87, 38.99], [-8.2, 0.26, 38.78], [-4.7, 0.72, 38.94], [-1.86, 5.53, 38.8], [-4.6, 5.6, 38.67], [-9.78, 6.85, 38.32], [-7.01, 7.19, 37.47], [-5.22, 3.09, 37.38], [-2.4, 0.58, 37.29], [-0.61, 3.8, 37.2], [-8.07, 4.14, 36.27], [-3.04, 5.38, 36.02], [-5.76, 5.46, 35.93], [-2.94, 2.95, 35.81], [-9.67, 3.46, 35.8], [-2.88, 7.11, 35.7], [-9.6, 6.6, 35.71], [-6.77, 1.82, 35.59], [-9.48, 1.72, 35.5], [-4.46, 0.55, 35.25], [-1.75, 0.1, 34.31], [-10.15, 4.26, 34.23], [-7.3, 6.72, 34.13], [-5.51, 3.57, 34.05], [-2.8, 3.13, 33.11], [-7.97, 1.95, 32.87], [-0.5, 1.86, 32.77], [-7.84, 4.38, 32.65], [-4.39, 3.87, 32.66], [-7.77, 0.22, 32.56], [-4.33, 0.72, 32.56], [-1.51, 5.52, 32.43], [-4.24, 5.61, 32.34], [-9.37, 6.84, 32.09], [-6.66, 7.19, 31.16], [-4.87, 3.09, 31.07], [-2.05, 0.58, 30.98], [-0.26, 3.8, 30.89], [-7.77, 4.11, 29.75], [-2.48, 5.5, 29.49], [-5.29, 5.45, 29.68], [-2.55, 3.1, 29.0], [-9.38, 3.26, 29.54], [-2.52, 7.29, 29.31], [-9.51, 6.5, 29.43], [-6.41, 1.74, 29.46], [-8.99, 1.55, 29.68], [-4.18, 0.57, 28.88], [-1.43, 0.65, 28.06], [-10.15, 3.73, 27.92], [-7.04, 6.59, 28.26], [-4.53, 4.14, 27.28], [-2.72, 3.06, 25.41], [-7.21, 1.68, 26.8], [-0.13, 1.73, 25.97], [-7.32, 4.17, 26.85], [-4.17, 4.28, 25.49], [-7.56, 7.26, 26.71], [-4.59, 0.98, 25.93], [-0.74, 5.17, 25.85], [-3.27, 6.04, 25.31], [-9.28, 6.81, 26.63], [-6.68, 6.38, 25.35], [-5.71, 3.4, 24.96]], "relaxed_positions_A": [[-3.87, 3.36, 6.93], [-1.64, 0.46, 6.96], [-1.23, 3.26, 7.14], [-5.05, 4.95, 7.38], [-5.15, 1.58, 7.41], [-4.23, 6.87, 7.47], [-1.77, 5.37, 8.29], [-2.53, 3.38, 8.72], [-2.52, 7.21, 8.73], [-3.81, 1.69, 9.04], [-4.31, 4.56, 9.15], [-1.24, 1.62, 9.16], [-3.82, 6.86, 10.54], [-1.82, 3.97, 10.58], [-1.27, 6.76, 10.7], [-5.06, 1.26, 10.85], [-5.1, 5.09, 10.99], [-4.37, 3.1, 11.45], [-1.83, 1.59, 11.9], [-2.53, 6.93, 12.41], [-2.53, 3.4, 12.54], [-3.81, 5.25, 12.66], [-4.38, 0.7, 12.76], [-1.27, 5.11, 12.79], [-3.81, 3.08, 14.21], [-1.83, 0.18, 14.24], [-1.27, 2.94, 14.34], [-5.08, 4.8, 14.46], [-5.08, 1.26, 14.59], [-4.38, 6.6, 15.1], [-1.83, 5.1, 15.55], [-2.53, 3.13, 16.06], [-2.53, 6.9, 16.19], [-3.81, 1.45, 16.32], [-4.38, 4.2, 16.41], [-1.27, 1.31, 16.44], [-3.81, 6.58, 17.86], [-1.83, 3.69, 17.89], [-1.27, 6.45, 17.99], [-5.08, 0.99, 18.12], [-5.08, 4.77, 18.24], [-4.38, 2.8, 18.75], [-1.81, 1.27, 19.21], [-2.54, 6.64, 19.7], [-2.53, 3.06, 19.81], [-3.8, 4.94, 19.95], [-4.29, 0.46, 20.02], [-1.26, 4.75, 20.1], [-3.78, 2.78, 21.51], [-1.68, 6.91, 21.55], [-1.22, 2.6, 21.63], [-5.1, 4.48, 21.71], [-5.08, 1.04, 21.86], [-4.44, 6.38, 22.2], [-1.33, 4.7, 23.31], [-2.51, 2.74, 23.26], [-2.77, 6.42, 23.31], [-3.7, 1.08, 23.43], [-3.84, 4.37, 23.42], [-1.26, 0.9, 23.78], [-8.96, 3.36, 6.93], [-6.73, 0.46, 6.96], [-6.32, 3.26, 7.14], [-10.13, 4.95, 7.38], [-0.07, 1.58, 7.41], [-9.32, 6.87, 7.47], [-6.86, 5.37, 8.29], [-7.62, 3.38, 8.72], [-7.6, 7.21, 8.73], [-8.89, 1.69, 9.04], [-9.4, 4.56, 9.15], [-6.33, 1.62, 9.16], [-8.91, 6.86, 10.54], [-6.91, 3.97, 10.58], [-6.36, 6.76, 10.7], [-10.14, 1.26, 10.85], [-0.02, 5.09, 10.99], [-9.46, 3.1, 11.45], [-6.92, 1.59, 11.9], [-7.62, 6.93, 12.41], [-7.62, 3.4, 12.54], [-8.9, 5.25, 12.66], [-9.46, 0.7, 12.76], [-6.36, 5.11, 12.79], [-8.9, 3.08, 14.21], [-6.92, 0.18, 14.24], [-6.36, 2.94, 14.34], [-10.16, 4.8, 14.46], [-10.16, 1.26, 14.59], [-9.46, 6.6, 15.1], [-6.92, 5.1, 15.55], [-7.62, 3.13, 16.06], [-7.62, 6.9, 16.19], [-8.9, 1.45, 16.32], [-9.46, 4.2, 16.41], [-6.36, 1.31, 16.44], [-8.9, 6.58, 17.86], [-6.92, 3.69, 17.89], [-6.36, 6.45, 17.99], [-10.16, 0.99, 18.12], [-10.16, 4.77, 18.24], [-9.46, 2.8, 18.75], [-6.91, 1.32, 19.2], [-7.64, 6.67, 19.7], [-7.64, 3.12, 19.88], [-8.91, 4.98, 19.94], [-9.43, 0.46, 20.14], [-6.38, 4.85, 20.06], [-8.86, 2.99, 21.77], [-6.86, 7.2, 21.49], [-6.33, 2.7, 21.55], [-0.01, 4.56, 21.74], [-10.11, 0.9, 22.11], [-9.3, 6.21, 22.54], [-6.78, 4.82, 22.9], [-7.41, 2.88, 23.59], [-7.43, 6.71, 23.42], [-8.73, 1.11, 23.63], [-8.76, 3.69, 24.79], [-6.23, 1.08, 23.66], [-2.72, 0.75, 43.46], [-1.05, 4.41, 43.17], [-8.31, 4.08, 42.61], [-4.0, 5.45, 42.61], [-6.4, 5.5, 42.02], [-3.09, 3.14, 42.33], [-10.0, 3.66, 42.12], [-3.56, 7.15, 42.17], [-0.57, 6.95, 43.01], [-7.36, 1.82, 41.63], [-10.07, 1.84, 41.99], [-5.08, 0.69, 41.67], [-2.39, 7.27, 40.77], [-0.2, 4.21, 40.42], [-7.64, 6.82, 40.32], [-6.04, 3.59, 40.31], [-3.23, 3.17, 39.56], [-8.41, 1.97, 39.18], [-0.94, 1.82, 39.24], [-8.29, 4.43, 38.87], [-4.8, 3.87, 38.98], [-8.2, 0.25, 38.77], [-4.71, 0.71, 38.93], [-1.86, 5.52, 38.8], [-4.6, 5.59, 38.67], [-9.78, 6.84, 38.31], [-7.01, 7.18, 37.47], [-5.23, 3.09, 37.38], [-2.4, 0.57, 37.28], [-0.62, 3.8, 37.19], [-8.07, 4.14, 36.26], [-3.04, 5.37, 36.01], [-5.76, 5.46, 35.92], [-2.94, 2.94, 35.8], [-9.68, 3.45, 35.8], [-2.88, 7.1, 35.7], [-9.61, 6.59, 35.71], [-6.77, 1.81, 35.59], [-9.48, 1.72, 35.49], [-4.47, 0.54, 35.24], [-1.76, 0.1, 34.31], [-10.15, 4.26, 34.23], [-7.3, 6.71, 34.13], [-5.51, 3.56, 34.05], [-2.81, 3.12, 33.11], [-7.97, 1.94, 32.87], [-0.51, 1.85, 32.76], [-7.85, 4.37, 32.64], [-4.4, 3.86, 32.65], [-7.77, 0.21, 32.55], [-4.33, 0.72, 32.55], [-1.51, 5.52, 32.43], [-4.24, 5.6, 32.34], [-9.37, 6.83, 32.09], [-6.66, 7.18, 31.16], [-4.87, 3.09, 31.07], [-2.05, 0.57, 30.97], [-0.26, 3.8, 30.89], [-7.78, 4.11, 29.74], [-2.48, 5.49, 29.49], [-5.3, 5.45, 29.7], [-2.55, 3.08, 29.07], [-9.38, 3.27, 29.53], [-2.53, 7.28, 29.3], [-9.52, 6.5, 29.44], [-6.42, 1.73, 29.47], [-9.0, 1.55, 29.65], [-4.19, 0.56, 28.87], [-1.45, 0.64, 28.04], [-10.16, 3.74, 27.91], [-7.04, 6.6, 28.26], [-4.54, 4.12, 27.28], [-2.73, 3.06, 25.4], [-7.22, 1.68, 26.78], [-0.13, 1.74, 26.0], [-7.33, 4.17, 26.86], [-4.19, 4.28, 25.5], [-7.56, 7.25, 26.71], [-4.59, 0.98, 25.95], [-0.78, 5.18, 25.89], [-3.27, 6.04, 25.31], [-9.29, 6.82, 26.62], [-6.67, 6.36, 25.35], [-5.72, 3.4, 24.95]], "largest_force_eV_per_A": 0.037}, "notes_on_the_results": {"warnings": ["In the slab of Ba₂TiO₄, the elements' potentials have shifted from the bulk's by amounts that differ by 0.33 eV, and their mean places its edges.", "Ba₂TiO₄'s bare levels, and so the dipole, are those of its partly filled plane, and may be far from a real surface's. So may the line-up, where the crystals hardly bond.", "The joined cell has rearranged, moving an atom of O in ZrO₂ by 1.3 Å and an atom of O in Ba₂TiO₄ by 1.4 Å, and another search could end elsewhere.", "The crystals have begun to react or mix, and the values include that. These atoms have lost at least half of their shortest bonds to their own crystal, and are bonded to the other: 1 O of ZrO₂ (from Zr to Ba)."]}, "run_times": ["structure search with the learned potential PET-MAD and D3 (204 atoms): 860 s on 16 vCPUs (AMD EPYC).", "r²SCAN+rVV10 potentials and edges of a bulk crystal in our DFT code, 2 runs (12 to 28 atoms): 8 to 15 s each on 16 vCPUs (AMD EPYC, Intel Xeon).", "HSE06 band edges of a bulk crystal in our DFT code (12 atoms): 8 s on 16 vCPUs (AMD EPYC).", "HSE06 band edges of a bulk crystal in our DFT code (28 atoms): 9 s on 60 vCPUs (AMD EPYC).", "r²SCAN+rVV10 relaxation of a slab in our DFT code, 5 runs (84 to 204 atoms): 49 to 392 s each on 16 vCPUs (AMD EPYC, Intel Xeon).", "r²SCAN+rVV10 single point of a slab in our DFT code, 5 runs (84 to 204 atoms): 48 to 597 s each on 16 vCPUs (AMD EPYC, Intel Xeon)."]}